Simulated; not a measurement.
{"property": "ideal shear strength", "host": "SrTiO3", "host_structure": "cubic perovskite", "load": "shear on (0 0 1) along [1 0 0]", "series": ["Ideal strengths of cubic perovskite SrTiO3", "The ideal strength of cubic perovskite crystals in shear on (0 0 1) along [1 0 0]"], "definition": "The crystal's (0 0 1) planes, whose normal is z, are sheared evenly towards [1 0 0], which is x, with its atoms and the other five stresses relaxed. The ideal strength is the first peak of the true stress against the engineering strain, along a path that keeps the cell's periodicity and the symmetry that the load leaves. It is an upper bound for a crystal with no defects, and real ones usually fail far below it.", "method": "r²SCAN, PBEsol and RPBE each relaxed the crystal and followed its own path, in VASP 6.6.1 (a patched build), in a cell of 5 atoms with 256 k-points and Gaussian smearing of 0.07 eV. All values are from plane waves to 600 eV and the PAW datasets Sr_sv_GW, Ti_sv_GW and O_GW_new. Stresses were corrected for the basis's Pulay stress. An optimiser of ours relaxed whatever the load's symmetry leaves free, until what was left should change the stress by about 1% or 0.02 GPa, though a point, even the peak, can be some 6% high where the crystal is about to give way. The highest point was then nudged, within that symmetry, and relaxed again more tightly. A fall of under 2% or 0.03 GPa isn't counted as a peak. The peak is the highest calculated point, so its strain can be off by half a step, and its stress can be about 2% low. HSE06 is a single point at r²SCAN's peak, on 54 k-points. Its stress is the slope of its energy along that path, with r²SCAN's change to the finer mesh added, so it only estimates its own peak. The runs had no spin, and at the highest stress a start from parallel moments found no lower state. Gaps are those on the k-mesh. There is no spin–orbit coupling, zero-point motion or temperature.", "known_errors": "On the cases calculated so far, the main method missed its check against published measurements, most of them taken from abstracts or at second hand: a crystal's lowest limit in shear differed from the stress at an indenter's first pop-in by 38% (1.9 GPa) at the median of 22 crystals, and was the higher in 12, and the order was right in 83% of the pairs whose measurements differ by over 30%. In a sample of cases, a finer k-mesh with less smearing moved most peaks by under 1%, but several metals' by up to 7%. Where a curve pauses, the mesh can also decide whether that pause counts as the first peak, and so change the value severalfold. Single points in a second code, our DFT code, on the same structures gave most peak stresses within 2%, and all over 1 GPa within 6%. Where PBEsol's peak was estimated in the same way as HSE06's, as a test, it missed that functional's own by 1% at the median, but by over 10% in a few cases.", "doubts": ["Some of these results are doubtful; see the notes after them."], "peak_stress_GPa": {"r2SCAN": 32.1, "PBEsol": 30.9, "RPBE": 26.2, "HSE06": 32.2}, "agreement": "The methods span 6 GPa, or 20% of their mean size.", "strain_at_the_peak_percent": {"r2SCAN": 31.5, "PBEsol": 31.5, "RPBE": 29.5}, "how_the_path_ends": {"r2SCAN, PBEsol and RPBE": "The stress passes through a smooth peak."}, "earlier_instability": "Whether a distortion that the path forbids sets in earlier wasn't tested.", "unstrained_crystal": {"space_group": "Pm-3m (221)", "conventional_cell_to_which_the_indices_refer": {"r2SCAN": {"a_ang": 3.906}, "PBEsol": {"a_ang": 3.892}, "RPBE": {"a_ang": 3.972}}, "structure_r2SCAN": {"cell_ang": [[3.906, 0.0, 0.0], [0.0, 3.906, 0.0], [0.0, 0.0, 3.906]], "atoms_ang": ["Sr 0.000 0.000 0.000", "Ti 1.953 1.953 1.953", "O 1.953 1.953 0.000", "O 0.000 1.953 1.953", "O 1.953 0.000 1.953"]}}, "path_r2SCAN": {"columns": ["strain_percent", "stress_GPa", "energy_meV_per_atom", "volume_change_percent", "strain_along_z_percent", "the_Sr–O_bond_that_stretches_most_ang", "gap_eV"], "rows": ["0.0 | 0.0 | 0.0 | 0.0 | 0.0 | 2.762 | 2.25", "1.4 | 1.72 | 0.9 | 0.0 | 0.0 | 2.782 | 2.22", "3.5 | 4.3 | 5.6 | 0.0 | 0.0 | 2.811 | 2.16", "7.0 | 8.63 | 22.4 | 0.1 | 0.2 | 2.861 | 2.04", "10.5 | 13.0 | 50.7 | 0.2 | 0.4 | 2.913 | 1.86", "14.0 | 17.5 | 90.6 | 0.5 | 0.9 | 2.966 | 1.65", "17.5 | 21.8 | 142.3 | 0.8 | 1.6 | 3.021 | 1.42", "21.0 | 25.9 | 205.9 | 1.3 | 2.7 | 3.079 | 1.13", "24.5 | 29.3 | 280.2 | 2.1 | 4.3 | 3.141 | 0.85", "28.0 | 31.5 | 362.7 | 3.2 | 6.5 | 3.209 | 0.62", "31.5 | 32.1 | 449.0 | 4.7 | 9.4 | 3.284 | 0.45", "35.0 | 31.2 | 534.0 | 6.6 | 12.6 | 3.365 | 0.36"]}, "path_PBEsol_strain_percent_and_stress_GPa": "0.0 0.0; 1.4 1.6; 3.5 4.01; 7.0 8.07; 10.5 12.2; 14.0 16.4; 17.5 20.5; 21.0 24.5; 24.5 27.8; 28.0 30.1; 31.5 30.9; 35.0 30.2", "path_RPBE_strain_percent_and_stress_GPa": "0.0 0.0; 1.4 1.48; 3.5 3.72; 7.0 7.46; 10.5 11.2; 14.0 15.0; 17.5 18.7; 21.0 22.1; 24.5 24.7; 28.0 26.1; 29.5 26.2; 31.5 26.0; 35.0 24.7", "at_the_highest_stress_r2SCAN": {"space_group": "P2/m (10)", "stresses_xx_yy_zz_yz_xz_xy_GPa_tension_positive": [0.01, -0.01, 0.03, 0.0, 32.1, 0.0], "bonds_in_the_cell_with_their_lengths_unstrained_and_here_ang": ["2 Sr–O: 2.76 to 3.28", "2 Ti–O: 1.95 to 2.22", "4 Sr–O: 2.76 to 2.95", "2 Ti–O: 1.95 to 1.94", "4 Sr–O: 2.76 to 2.70", "2 Ti–O: 1.95 to 1.88", "2 Sr–O: 2.76 to 2.48"], "structure": {"cell_ang": [[3.758, 0.0, 0.0], [0.0, 3.887, 0.0], [1.231, 0.0, 4.272]], "atoms_ang": ["Sr 0.000 0.000 0.000", "Ti 2.494 1.944 2.136", "O 1.879 1.944 0.000", "O 0.615 1.944 2.136", "O 2.494 0.000 2.136"]}}, "gaps_there_on_HSE06's_mesh_eV": {"HSE06": 1.38, "r2SCAN": 0.43}, "notes_on_the_results": {"doubts": ["In r²SCAN this structure is unstable, or nearly so, even with no load: its lowest phonon is 2.88i THz at Γ, and its stiffness's least eigenvalue 123 GPa. So the values are those of a crystal that may distort only as far as its cell and symmetry allow."]}, "run_times": ["r²SCAN relaxation of the crystal, in VASP (5 atoms): 111 s on 16 vCPUs (AMD EPYC).", "r²SCAN relaxations along the path, in VASP (5 atoms): 571 s on 16 vCPUs (Intel Xeon).", "r²SCAN single point at the peak, and a trial of moments, in VASP (5 atoms): 104 s on 16 vCPUs (AMD EPYC).", "HSE06 single point at the peak, in VASP (5 atoms): 923 s on 32 vCPUs (AMD EPYC).", "r²SCAN single point at the peak, in VASP (5 atoms): 29 s on 16 vCPUs (AMD EPYC).", "r²SCAN phonons and stiffness of the unstrained crystal, in VASP (20 atoms): 211 s on 32 vCPUs (AMD EPYC).", "PBEsol relaxation of the crystal, in VASP (5 atoms): 20 s on 16 vCPUs (AMD EPYC).", "PBEsol relaxations along the path, in VASP (5 atoms): 281 s on 16 vCPUs (Intel Xeon).", "RPBE relaxation of the crystal, in VASP (5 atoms): 35 s on 16 vCPUs (AMD EPYC).", "RPBE relaxations along the path, in VASP (5 atoms): 567 s on 16 vCPUs (AMD EPYC)."]}